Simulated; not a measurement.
{"property": "binding of a point defect to a dislocation", "host": "Ir", "host_structure": "fcc", "dislocation": "1/2⟨110⟩ edge dislocation", "burgers_vector": "1/2⟨110⟩, 2.71 Å long", "line": "⟨112⟩", "glide_plane": "{111}", "defect": "Ar in place of Ir", "series": ["Substitutes for Ir, and its vacancy, at the 1/2⟨110⟩ edge dislocation in Ir, by defect", "Ar in place of Ir at the dislocations of Ir, by dislocation", "Substitutional Ar at the 1/2⟨110⟩ edge dislocation in fcc elements, by host"], "definition": "The defect's energy in the perfect crystal less that at its best place found at the core, each over the same cell without it, so that a positive value means attraction. The defect is defined by the atoms added and removed, and may take any shape.", "cell": "A periodic cell of 744 atoms, 9.4 Å long along the line, has two straight dislocations of opposite sign. Each lies 24 Å from the nearest other, and the cell was strained to cancel its mean normal stresses across the line, which leaves shear stresses of up to 1.7 GPa. Like dislocations repeat every 42 Å on a glide plane, which makes a split or spread core narrower than a lone one. One dislocation takes the defect.", "method": "Plane-wave PAW DFT in our DFT code, at 0 K, with no vibrations or spin–orbit coupling. Every run has a cutoff of 330 eV (the middle of its fade, and below the program's default for many elements), with our DFT code's larger frozen core for Ir, and Gaussian smearing of 0.25 eV. PBEsol relaxed the structures, at its own lattice. The values in r²SCAN and RPBE are single points on those, scaled to each one's own volume. Each supercell's energy follows our DFT code's search for lower electronic states, magnetic ones included. The reference is a perfect supercell of 288 atoms with the same length along the line. Forces are under 0.02 eV/Å, with the atoms over 11 Å across the line from the defect held, on a 1×1×2 k-mesh that is shifted by a quarter step. Half-shifted meshes of 2×2×7 and 3×3×7 in the two cells, run from the same moments with no new search, change PBEsol's binding by -0.11 eV, which is added to each method's value. They also decide between places within 0.08 eV.", "search": "At the core the learned potential PET-MAD made 47 relaxations, from unlike sites and from random leaps. DFT relaxed 5 structures: the lowest of those and some sites picked for their strain or bonding. The perfect crystal was searched likewise, with 1 in DFT.", "known_errors": "This kind of calculation narrowly missed its check against measurements. r²SCAN gave 9 of 13 bindings within a factor of 1.5 (median error 18%), while H in Al, N in Fe, O in Ta and Ag in Al were 36 to 70% too weak. Differences between like cases had 13 of 16 signs right, but a median error of 53%, where 50% was allowed. That covers only the hosts Al, Fe, Ni, Cu, Ag, Ta and W. In a test with embedded-atom potentials, this cell bound a vacancy 16% more strongly in Al and 26% more strongly in Cu than a cell over twice as wide. In 5 DFT repeats, a line at least half as long again changed the binding by 0.015 eV (3%) on average. In 11 random cases, a search twice as wide and from another seed changed none by over 0.03 eV (3%). On nine bindings in Al, Cu, Mo and W, eight of them in smaller cells, r²SCAN in VASP differed by 0.012 eV (2%) on average, and by at most 0.035 eV (9%). On 27 in Al, Nb and Ta it differed by 0.029 eV (4%) on average, and most for Fe, whose moments differed too: by 0.12 eV (14%) in Ta, and by 0.23 eV in Nb, where our DFT code found no binding. In 58 tests of r²SCAN, PBEsol and RPBE on small cells, these settings gave forces within 0.5% of those at 600 eV with the default cores.", "doubts": ["Some of these results are doubtful; see the notes after them."], "binding_energy_eV": {"PBEsol": 2.89, "r²SCAN": 3.74, "RPBE": 3.27}, "agreement": "All find attraction. They span 0.85 eV, or 26% of their mean size.", "by_place": {"about": "PBEsol's binding at each unlike place that it relaxed, on the relaxations' mesh, plus the finer meshes' change of the best place's binding. So the other rows can be 0.1 eV off.", "columns": ["x from the core's middle (Å)", "y", "the clean site's volume (% over the crystal's)", "nearest atoms", "binding (eV)"], "rows": [[-1.5, 1.3, 6.9, "10 Ir at 2.61–3.26 Å", 2.89], [-3.1, 1.4, 8.3, "13 Ir at 2.71–3.35 Å", 2.26], [-4.0, -0.7, -2.1, "11 Ir at 2.49–3.01 Å", 0.45], [18.2, -0.3, 0.0, "12 Ir at 2.75–2.82 Å", 0.02, "between the dislocations"], [3.7, -3.2, -3.4, "12 Ir at 2.60–2.84 Å", -0.2]]}, "structures_in_PBEsol": {"about": "Of the main states. Atoms are given in Å from the guest, with z along the line, and at the core y normal to {111}. The crystal's nearest neighbours are 2.71 Å apart. A Löwdin charge depends on its basis, and suits only a comparison of the two places.", "clean_core": {"atoms_unlike_the_crystal's_by_common_neighbour_analysis_in_4.69_ang_of_line": {"hcp": 8, "other": 9}}, "at_the_core": {"ang_from_the_core's_middle": 2.0, "side": "away from the extra half-plane (stretched)", "clean_site's_Voronoi_volume_percent_over_the_crystal's": 6.9, "nearest_atoms": "10 Ir at 2.61–3.26 Å", "ang_off_its_site": 0.43, "host_atoms_that_moved_over_0.3_bonds": 1, "Lowdin_charge_e": 0.24, "moment_added_to_the_cell_muB": 0.0, "atoms": ["Ar 0.00 0.00 0.00", "Ir -0.02 -2.51 -0.72", "Ir -0.27 2.01 -1.69", "Ir 1.70 2.02 0.97", "Ir -1.84 2.09 0.94", "Ir 2.08 -0.20 -2.29", "Ir -2.17 -0.10 -2.28", "Ir -1.26 -2.41 1.63", "Ir 1.23 -2.47 1.62", "Ir 1.92 -0.17 2.57", "Ir -2.02 -0.10 2.56", "Ir 3.33 -0.10 0.12", "Ir -3.43 0.00 0.11", "Ir -2.51 -2.30 -0.74", "Ir 2.48 -2.39 -0.75", "Ir 0.06 1.77 3.24", "Ir -0.08 0.10 -3.77", "Ir 3.03 2.09 -1.42"]}, "in_the_perfect_crystal": {"nearest_atoms": "12 Ir at 2.77–2.79 Å", "ang_off_its_site": 0.0, "host_atoms_that_moved_over_0.3_bonds": 0, "Lowdin_charge_e": 0.31, "moment_added_to_the_cell_muB": 0.0, "atoms": ["Ar 0.00 0.00 0.00", "Ir 1.39 0.00 2.40", "Ir -1.39 0.00 -2.40", "Ir 1.39 0.00 -2.40", "Ir -1.39 0.00 2.40", "Ir 1.39 -2.27 -0.80", "Ir 0.00 -2.27 1.61", "Ir -1.39 -2.27 -0.80", "Ir 0.00 2.27 -1.61", "Ir 1.39 2.28 0.80", "Ir -1.39 2.27 0.80", "Ir 2.78 0.00 0.00", "Ir -2.79 0.00 0.00", "Ir 0.00 -2.20 -3.10", "Ir 2.69 -2.20 1.55", "Ir -2.69 -2.20 1.55", "Ir 0.00 2.20 3.11", "Ir 2.69 2.20 -1.55", "Ir -2.69 2.20 -1.55"]}}, "notes_on_the_results": {"doubts": ["Atoms over two bonds from the defect moved by up to 0.7 Å, so the core has shifted or been rebuilt, and the value holds for one defect in each 9 Å of line."]}, "run_times": ["PBEsol relaxation of the host alone in the dipole's cell, with a search for lower electronic states, in our DFT code (744 atoms): 332 s on one H200.", "a search of a defect's sites and shapes, with the learned potential PET-MAD, 2 runs (288 to 744 atoms): 101 to 299 s each on 16 vCPUs (Intel Xeon).", "PBEsol relaxation of the defect in the dipole's cell, with a search for lower electronic states, in our DFT code, 5 runs (744 atoms): 313 to 346 s each on one H100.", "PBEsol relaxation of the host after the guest has left, in the dipole's cell, with a search for lower electronic states, in our DFT code (744 atoms): 355 s on one H100.", "PBEsol single point of the host alone in the dipole's cell, on a finer mesh, in our DFT code (744 atoms): 432 s on one H100.", "PBEsol single point of the defect in the dipole's cell, on a finer mesh, in our DFT code (744 atoms): 317 s on one H100.", "r²SCAN single point of the defect in the dipole's cell, with a search for lower electronic states, in our DFT code (744 atoms): 451 s on one H100.", "r²SCAN single point of the host alone in the dipole's cell, with a search for lower electronic states, in our DFT code (744 atoms): 437 s on one H100.", "RPBE single point of the defect in the dipole's cell, with a search for lower electronic states, in our DFT code (744 atoms): 291 s on one H100.", "RPBE single point of the host alone in the dipole's cell, with a search for lower electronic states, in our DFT code (744 atoms): 259 s on one H100.", "PBEsol relaxation of the host alone in the perfect supercell, with a search for lower electronic states, in our DFT code (288 atoms): 1,248 s on 16 vCPUs (AMD EPYC).", "PBEsol relaxation of the defect in the perfect supercell, with a search for lower electronic states, in our DFT code (288 atoms): 1,916 s on 16 vCPUs (AMD EPYC).", "PBEsol single point of the host alone in the perfect supercell, on a finer mesh, in our DFT code (288 atoms): 49 s on one H200.", "PBEsol single point of the defect in the perfect supercell, on a finer mesh, in our DFT code (288 atoms): 62 s on one H100.", "r²SCAN single point of the defect in the perfect supercell, with a search for lower electronic states, in our DFT code (288 atoms): 2,686 s on 16 vCPUs (Intel Xeon).", "r²SCAN single point of the host alone in the perfect supercell, with a search for lower electronic states, in our DFT code (288 atoms): 2,017 s on 16 vCPUs (AMD EPYC).", "RPBE single point of the defect in the perfect supercell, with a search for lower electronic states, in our DFT code (288 atoms): 1,905 s on 16 vCPUs (Intel Xeon).", "RPBE single point of the host alone in the perfect supercell, with a search for lower electronic states, in our DFT code (288 atoms): 1,355 s on 16 vCPUs (AMD EPYC)."]}